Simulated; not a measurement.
{"series": "N replaced by 3 Cl (1/8 for each (1×1) cell), on bare (100) faces of the class: metallic nitride", "what_changes": "the material, and with it the slab's cell and thickness", "about": "These values are gathered from the members' own records, and the series may have further members that aren't given here. A pair of members is compared in the methods that have both. The methods disagree on it if two put it in opposite orders, each by more than any stated margin, and it's otherwise too close to tell if one is within that margin. Signs are counted likewise. A percentage is null where the mean size is within the margin. Agreement between methods doesn't show that they're right.", "quantities": [{"quantity": "the mean energy of N(surface) + 3 HCl(g) → 3 Cl(surface) + NH₃(g), in eV", "methods_and_checks": [{"for": ["bare HfN(100), at 1.2 per nm²", "bare NbN(100), at 1.3 per nm²", "bare TiN(100), at 1.4 per nm²", "bare VN(100), at 1.5 per nm²", "bare ZrN(100), at 1.2 per nm²"], "about": "r²SCAN+rVV10, on the lowest structures that a search on learned potentials and DFT's relaxations found. A mean or a change counts from the starting surface. RPBE and rev-vdW-DF2 are single points on the r²SCAN+rVV10 structures and lattice, and of those only rev-vdW-DF2 has dispersion. The cell keeps the untreated lattice, so a modified layer can be strained. Energies have no zero-point, thermal or spin–orbit terms, and none is a barrier. These values haven't been checked against measurements."}, {"for": ["bare cubic TaN(100), at 1.3 per nm²"], "about": "r²SCAN+rVV10, on the lowest structures that a search on learned potentials and DFT's relaxations found. A mean or a change counts from the starting surface. RPBE and rev-vdW-DF2 are single points on the r²SCAN+rVV10 structures and lattice, and of those only rev-vdW-DF2 has dispersion. The cell keeps the untreated lattice, so a modified layer can be strained. Energies have no zero-point, thermal or spin–orbit terms, and none is a barrier. These values haven't been checked against measurements. "}], "members": [{"member": "bare HfN(100), at 1.2 per nm²", "note": "The added atoms lie on the surface, and break none of its back bonds. Its own record lists a doubt.", "r²SCAN+rVV10": -5.47, "RPBE": -4.4, "rev-vdW-DF2": -4.46}, {"member": "bare NbN(100), at 1.3 per nm²", "note": "The added atoms lie on the surface, and break none of its back bonds.", "r²SCAN+rVV10": -4.3, "RPBE": -3.09, "rev-vdW-DF2": -3.51}, {"member": "bare TiN(100), at 1.4 per nm²", "note": "The added atoms lie on the surface, and break none of its back bonds.", "r²SCAN+rVV10": -3.68, "RPBE": -2.62, "rev-vdW-DF2": -3.25}, {"member": "bare VN(100), at 1.5 per nm²", "note": "The added atoms lie on the surface, and break none of its back bonds. Its own record lists a doubt.", "r²SCAN+rVV10": -2.95, "RPBE": -1.7, "rev-vdW-DF2": -2.31}, {"member": "bare ZrN(100), at 1.2 per nm²", "note": "The added atoms lie on the surface, and break none of its back bonds.", "r²SCAN+rVV10": -4.92, "RPBE": -3.76, "rev-vdW-DF2": -4.27}, {"member": "bare cubic TaN(100), at 1.3 per nm²", "note": "The added atoms lie on the surface, and break none of its back bonds. Its own record lists a doubt.", "r²SCAN+rVV10": -4.92, "RPBE": -3.57, "rev-vdW-DF2": -4.22}], "agreement": {"margin": 0.03, "all methods": {"on_each_member's_sign": {"agree": 6, "disagree": 0}, "on_each_pair's_order": {"agree": 14, "disagree": 0, "too_close_to_tell": 1}}, "RPBE against r²SCAN+rVV10": {"on_each_member's_sign": {"agree": 6, "disagree": 0}, "on_each_pair's_order": {"agree": 14, "disagree": 0, "too_close_to_tell": 1}, "mean_difference": 1.18, "mean_absolute_difference_as_percent_of_the_mean_size": 27.1, "mean_absolute_difference_in_changes_between_members_as_percent_of_their_mean_size": 12.0}, "rev-vdW-DF2 against r²SCAN+rVV10": {"on_each_member's_sign": {"agree": 6, "disagree": 0}, "on_each_pair's_order": {"agree": 14, "disagree": 0, "too_close_to_tell": 1}, "mean_difference": 0.703, "mean_absolute_difference_as_percent_of_the_mean_size": 16.1, "mean_absolute_difference_in_changes_between_members_as_percent_of_their_mean_size": 20.1}}}, {"quantity": "the change of the work function, in eV", "methods_and_checks": [{"for": ["bare HfN(100), at 1.2 per nm²", "bare NbN(100), at 1.3 per nm²", "bare TiN(100), at 1.4 per nm²", "bare VN(100), at 1.5 per nm²", "bare ZrN(100), at 1.2 per nm²"], "about": "r²SCAN+rVV10, on the lowest structures that a search on learned potentials and DFT's relaxations found. A mean or a change counts from the starting surface. RPBE and rev-vdW-DF2 are single points on the r²SCAN+rVV10 structures and lattice, and of those only rev-vdW-DF2 has dispersion. The cell keeps the untreated lattice, so a modified layer can be strained. Energies have no zero-point, thermal or spin–orbit terms, and none is a barrier. These values haven't been checked against measurements."}, {"for": ["bare cubic TaN(100), at 1.3 per nm²"], "about": "r²SCAN+rVV10, on the lowest structures that a search on learned potentials and DFT's relaxations found. A mean or a change counts from the starting surface. RPBE and rev-vdW-DF2 are single points on the r²SCAN+rVV10 structures and lattice, and of those only rev-vdW-DF2 has dispersion. The cell keeps the untreated lattice, so a modified layer can be strained. Energies have no zero-point, thermal or spin–orbit terms, and none is a barrier. These values haven't been checked against measurements. "}], "members": [{"member": "bare HfN(100), at 1.2 per nm²", "note": "Its own record lists a doubt.", "r²SCAN+rVV10": 2.45, "RPBE": 2.54, "rev-vdW-DF2": 2.3}, {"member": "bare NbN(100), at 1.3 per nm²", "r²SCAN+rVV10": 2.37, "RPBE": 2.34, "rev-vdW-DF2": 2.13}, {"member": "bare TiN(100), at 1.4 per nm²", "r²SCAN+rVV10": 2.33, "RPBE": 2.32, "rev-vdW-DF2": 2.11}, {"member": "bare VN(100), at 1.5 per nm²", "note": "Its own record lists a doubt.", "r²SCAN+rVV10": 2.23, "RPBE": 1.94, "rev-vdW-DF2": 1.68}, {"member": "bare ZrN(100), at 1.2 per nm²", "r²SCAN+rVV10": 2.2, "RPBE": 2.26, "rev-vdW-DF2": 2.02}, {"member": "bare cubic TaN(100), at 1.3 per nm²", "note": "Its own record lists a doubt.", "r²SCAN+rVV10": 1.87, "RPBE": 1.85, "rev-vdW-DF2": 1.66}], "agreement": {"margin": 0.03, "all methods": {"on_each_member's_sign": {"agree": 6, "disagree": 0}, "on_each_pair's_order": {"agree": 12, "disagree": 0, "too_close_to_tell": 3}}, "RPBE against r²SCAN+rVV10": {"on_each_member's_sign": {"agree": 6, "disagree": 0}, "on_each_pair's_order": {"agree": 13, "disagree": 0, "too_close_to_tell": 2}, "mean_difference": -0.0333, "mean_absolute_difference_as_percent_of_the_mean_size": 3.7, "mean_absolute_difference_in_changes_between_members_as_percent_of_their_mean_size": 62.1}, "rev-vdW-DF2 against r²SCAN+rVV10": {"on_each_member's_sign": {"agree": 6, "disagree": 0}, "on_each_pair's_order": {"agree": 12, "disagree": 0, "too_close_to_tell": 3}, "mean_difference": -0.258, "mean_absolute_difference_as_percent_of_the_mean_size": 11.5, "mean_absolute_difference_in_changes_between_members_as_percent_of_their_mean_size": 62.4}}}]}